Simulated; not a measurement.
{"formula": "Ca2SbAt", "space_group": "R-3m", "property": "orbital make-up of the electronic states", "method": {"name": "r²SCAN+rVV10, with Löwdin's projections of the states", "program": "our DFT code", "known_error": "In our tests on 61 crystals, our DFT code and VASP agreed within 0.05 eV on a centre and 1 point on a share nine times in ten, but another choice of orbitals often changes a share by 10 to 60% of itself, and typically moves a centre by 0.1 eV, or by 0.3 for an early metal's d and 0.7 for a metal's p."}, "notes": ["Our DFT code projects the states on free atoms' orbitals, made orthogonal by Löwdin's method, and our own script averages over energy, so counts and shares are approximate.", "A shell's centre is the mean energy of the middle 80% of its filled states, over all its element's atoms, and its marks are the means around their 10% and 90% points. Its count includes its share of the bonds, so a formally empty shell has one too.", "Energies are from the valence-band top, and states are counted down to −17 eV. A shell may have gaps between its marks, so its centre is a mean and needn't be a level. Weight in a distant band can pull a mark far out, and the centre too.", "The shares of the highest filled and the lowest empty state are means over any states that are degenerate with them. Those within 0.3 eV can differ, since a flatter band nearby can outweigh that state.", "The rest of the states lies in shells that aren't named, such as most elements' outer s, or in no orbital, as between the atoms. Most metals' empty p shells aren't projected on, so their neighbours' counts and shares take in part of that weight.", "The empty d shell of Ca is projected on for the shares, and not for the counts.", "The d shell of Ca is wide enough to take in part of the neighbours' states, so its weight in the filled states can be too high.", "These states are calculated without spin–orbit coupling, which would split At 6p and Sb 5p.", "The remaining notes are on the crystal's structure and ground state.", "Nearly all the compounds of At from which the hull is built are copies of like elements' compounds, so a missing competing phase is likelier than usual.", "Spin–orbit coupling, left out unless a result names it, is strong in At. In our r²SCAN tests it raised four astatides' formation energies by 0.2 eV per At atom, lowered KAtF₄'s by as much, and narrowed the astatides' gaps by up to 0.9 eV.", "The gap in r²SCAN+rVV10 is typically 20 to 30% too narrow, by our tests.", "With spin–orbit coupling a gap in r²SCAN+rVV10 is usually too narrow, so it needn't be nearer the real one than the gap without."], "structure": {"cell": {"a": 4.635, "c": 22.824}, "sites": [["Ca", "6c", 0, 0, 0.2661], ["Sb", "3a", 0, 0, 0], ["At", "3b", 0, 0, 0.5]], "relaxed_in": "r²SCAN+rVV10", "starting_structure": "a guess, made by putting other elements into another crystal's structure, with its cell estimated from like compounds, by learned potentials and a fit to DFT's volumes"}, "values": {"filled_shells": {"Sb 5s": {"electrons_per_atom": 1.8, "centre_eV": -7.96, "lower_mark_eV": -8.3, "upper_mark_eV": -7.3}, "Sb 5p": {"electrons_per_atom": 5.0, "centre_eV": -0.95, "lower_mark_eV": -2.0, "upper_mark_eV": -0.3}, "At 6p": {"electrons_per_atom": 5.7, "centre_eV": -3.6, "lower_mark_eV": null, "upper_mark_eV": -2.6}}, "shares_within_0.3_eV_of_the_valence_band_top_percent": {"Sb 5p": 68, "Ca 3d": 29, "At 6p": 2, "the rest": 1}, "shares_within_0.3_eV_of_the_conduction_band_bottom_percent": {"Ca 3d": 87, "Sb 5p": 1, "At 6p": 1, "the rest": 11}, "shares_of_the_highest_filled_state_percent": {"Sb 5p": 67, "Ca 3d": 27, "At 6p": 5, "the rest": 1}, "shares_of_the_lowest_empty_state_percent": {"Ca 3d": 90, "the rest": 10}}, "ground_state": {"method": "r²SCAN+rVV10", "program": "our DFT code", "energy_above_hull_meV_per_atom": 6, "magnetic_order": "none"}, "notes_on_the_results": {"notes": ["Part of At 6p lies far down, among the s bands, which pull its lower mark down to −4.3 eV, so that isn't given as a value."]}, "run_times": {"this_property": ["Our DFT code, r²SCAN+rVV10 single point with density of states, 2 runs (4 atoms, 7×7×7 k-mesh, 14×14×14 k-mesh for the density of states): 14 to 18 s each on 16 vCPUs (Intel Xeon).", "Of these, the runs added for the analysis of the shells (methods run: r²SCAN+rVV10) used 4.8 vCPU-minutes.", "Of these, the runs added for the analysis of the band edges (methods run: r²SCAN+rVV10) used 3.7 vCPU-minutes.", "A calculation may also rest on runs that weren't added for it."]}}